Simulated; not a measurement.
{"series": "Pairs of a vacancy of N with a defect on a site of Si in β-Si3N4, at the charge +2", "what_changes": "the partner", "about": "These values are gathered from the members' own records, and the series may have further members that aren't given here. A pair of members is compared in the methods that have both. The methods disagree on it if two put it in opposite orders, each by more than any stated margin, and it's otherwise too close to tell if one is within that margin. Signs are counted likewise. A percentage is null where the mean size is within the margin. Agreement between methods doesn't show that they're right.", "quantities": [{"quantity": "the relaxation volume with the Fermi level tied to the conduction band's edge, in Å³", "methods_and_checks": ["Plane-wave PAW DFT, from supercells' stresses, with each method on its own lattice. Against measurements, and as a share of their mean size, HSE06 missed the volumes of 12 dopants in Si, Ge, GaAs and diamond by 20% on average, the pressure shifts of 16 levels in Si, Ge, GaAs and InP by 19%, and the traceless dipoles of 6 defects in Si and diamond by 26%, with every clear sign right. Most of those levels' shifts are largely the band's own. No other host was checked, and so no oxide or nitride."], "members": [{"member": "Al on a site of Si", "HSE06": 14.1, "DD-r²SCAN": 13.9, "r²SCAN": 14.2}, {"member": "B on a site of Si", "HSE06": 4.4, "DD-r²SCAN": 4.4, "r²SCAN": 4.5}, {"member": "P on a site of Si", "HSE06": 2.5, "DD-r²SCAN": 2.6, "r²SCAN": 2.9}], "agreement": {"margin": 0.7, "all methods": {"on_each_member's_sign": {"agree": 3, "disagree": 0}, "on_each_pair's_order": {"agree": 3, "disagree": 0}}, "DD-r²SCAN against HSE06": {"on_each_member's_sign": {"agree": 3, "disagree": 0}, "on_each_pair's_order": {"agree": 3, "disagree": 0}, "mean_difference": -0.0333, "mean_absolute_difference_as_percent_of_the_mean_size": 1.4, "mean_absolute_difference_in_changes_between_members_as_percent_of_their_mean_size": 2.6}, "r²SCAN against HSE06": {"on_each_member's_sign": {"agree": 3, "disagree": 0}, "on_each_pair's_order": {"agree": 3, "disagree": 0}, "mean_difference": 0.2, "mean_absolute_difference_as_percent_of_the_mean_size": 2.9, "mean_absolute_difference_in_changes_between_members_as_percent_of_their_mean_size": 2.6}}}]}